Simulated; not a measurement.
{"series": "Pairs of Zn on a site of Ga with a defect on a site of Ga in wurtzite GaN, at the charge -1", "what_changes": "the partner", "about": "These values are gathered from the members' own records, and the series may have further members that aren't given here. A pair of members is compared in the methods that have both. The methods disagree on it if two put it in opposite orders, each by more than any stated margin, and it's otherwise too close to tell if one is within that margin. Signs are counted likewise. A percentage is null where the mean size is within the margin. Agreement between methods doesn't show that they're right.", "quantities": [{"quantity": "the relaxation volume with the Fermi level tied to the valence band's edge, in Å³", "methods_and_checks": ["Plane-wave PAW DFT, from supercells' stresses, with each method on its own lattice. Against measurements, and as a share of their mean size, HSE06 missed the volumes of 12 dopants in Si, Ge, GaAs and diamond by 20% on average, the pressure shifts of 16 levels in Si, Ge, GaAs and InP by 19%, and the traceless dipoles of 6 defects in Si and diamond by 26%, with every clear sign right. Most of those levels' shifts are largely the band's own. No other host was checked, and so no oxide or nitride."], "members": [{"member": "B on a site of Ga", "HSE06": -11.5, "DD-r²SCAN": -11.1, "r²SCAN": -11.6}, {"member": "Be on a site of Ga", "HSE06": -4.2, "DD-r²SCAN": -4.0, "r²SCAN": -5.6}, {"member": "Ca on a site of Ga", "HSE06": 12.7, "DD-r²SCAN": 12.5, "r²SCAN": 11.9}, {"member": "Cd on a site of Ga", "HSE06": 10.4, "DD-r²SCAN": 10.2, "r²SCAN": 9.6}, {"member": "Fe on a site of Ga", "HSE06": 3.0, "DD-r²SCAN": 3.0, "r²SCAN": 2.4}, {"member": "Li on a site of Ga", "HSE06": 5.1, "DD-r²SCAN": 4.9, "r²SCAN": 3.1}, {"member": "Mg on a site of Ga", "HSE06": 5.3, "DD-r²SCAN": 5.2, "r²SCAN": 4.3}, {"member": "Mn on a site of Ga", "HSE06": 3.4, "DD-r²SCAN": 3.5, "r²SCAN": 2.8}, {"member": "Zn on a site of Ga", "HSE06": 3.9, "DD-r²SCAN": 3.7, "r²SCAN": 2.7}], "agreement": {"margin": 0.7, "all methods": {"on_each_member's_sign": {"agree": 9, "disagree": 0}, "on_each_pair's_order": {"agree": 29, "disagree": 0, "too_close_to_tell": 7}}, "DD-r²SCAN against HSE06": {"on_each_member's_sign": {"agree": 9, "disagree": 0}, "on_each_pair's_order": {"agree": 32, "disagree": 0, "too_close_to_tell": 4}, "mean_difference": -0.0222, "mean_absolute_difference_as_percent_of_the_mean_size": 2.7, "mean_absolute_difference_in_changes_between_members_as_percent_of_their_mean_size": 3.0}, "r²SCAN against HSE06": {"on_each_member's_sign": {"agree": 9, "disagree": 0}, "on_each_pair's_order": {"agree": 29, "disagree": 0, "too_close_to_tell": 7}, "mean_difference": -0.944, "mean_absolute_difference_as_percent_of_the_mean_size": 14.3, "mean_absolute_difference_in_changes_between_members_as_percent_of_their_mean_size": 7.8}}}]}